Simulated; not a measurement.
{"material": "P4₂/mnm TiO₂(100) on Fm-3m CaTe(100)", "family": "junctions of semiconductors and insulators", "design": {"substrate": "CaTe", "film": "TiO2", "fit": 1}, "method": "One abrupt interface between two stoichiometric slabs in vacuum, at 0 K, with the film strained to the substrate. Indices are on the axes of each space group's standard setting. Each crystal was relaxed beforehand in r²SCAN+rVV10 in VASP. The learned potential PET-MAD ranked its faces and endings, and with D3 chose the arrangement, and but for magnetic metals and some other magnets set the film's thinning and inner displacements and each slab's far face, which DFT holds as they are. r²SCAN+rVV10 in our DFT code (PAW, 480 eV, dipole correction) relaxed up to 6 Å on each side of the interface, and the same atoms of each slab alone, for up to three pairs of endings. The values are those of the pair with the highest work of separation less the cost of its two cuts, which is the potential's less what the bare slabs gain in DFT. Band edges are those of the unstrained bulk crystals in HSE06, plus any spin–orbit shift from r²SCAN in VASP, lined up by the atoms' potentials in each slab's middle, and followed to the interface along any field there.", "check_against_measurements": {"summary": "The valence offsets were compared with published measurements on 103 pairs, whatever face was measured, and the conduction offsets on 40, many of them derived from measured gaps. They were 0.91 and 0.93 eV off (root mean square). Half of the valence offsets were within 0.38 eV, but 19 missed by over 1 eV, and the worst by 3.9 eV. Sorted afterwards, those with a face that is said to be made neutral by a partly filled plane, or with a warning of a field, did no better than predicting no change, and those with a gap of over 6 eV were about 1.2 eV off. The work and the dipole are unchecked. About a fifth of the library was added after this comparison: most of its magnets, ordered alloys and semimetals, every crystal of over 24 atoms, and those with Pr, Nd or a noble gas.", "properties": {"valence offset": {"bar": "missed, with a mean error in a change of 0.92 eV, against a bar of 0.35 and 1.76 for predicting no change", "least_change_taken_as_resolved": "0.95 eV"}, "conduction offset": {"bar": "missed, with a mean error in a change of 0.70 eV, against a bar of 0.35 and 1.42 for predicting no change", "least_change_taken_as_resolved": "0.95 eV"}}}, "known_limit": "Our DFT code often warns that a k-mesh, which is shifted off Γ, lacks the crystal's symmetry. For 107 bulk crystals with that warning, the HSE06 gaps were within 0.1 eV of VASP's. Its effect on the slabs is untested.", "warnings": ["Nothing tests how far the two crystals would react in time, or whether this interface could be grown. Other faces, endings or oxygen contents can give very different values."], "caution": "Some of these results are doubtful; see the notes after them.", "substrate": {"formula": "CaTe", "space_group": "Fm-3m", "lattice_lengths_A": [6.36, 6.36, 6.36], "face": "(100)", "cells_in_the_ending": 1, "outer_planes_before_relaxing": "CaTe, CaTe at 3.2 Å", "on_the_relaxed_bare_face": "each element's outermost atom lies at a depth of 0.0 Å for Te and 0.2 Å for Ca", "hse06_gap_eV": 2.02, "r2scan_rvv10_gap_without_spin_orbit_coupling_eV": 1.9, "spin_orbit_coupling_included": true, "bare_ionisation_energy_eV": 4.66, "bare_electron_affinity_eV": 2.64}, "film": {"formula": "TiO2", "space_group": "P4_2/mnm", "lattice_lengths_A": [4.587, 4.587, 2.957], "face": "(100)", "cells_in_the_ending": 1, "outer_planes_before_relaxing": "O, Ti at 0.9 Å, O at 1.8 Å, O at 2.3 Å", "on_the_relaxed_bare_face": "each element's outermost atom lies at a depth of 0.0 Å for O and 0.9 Å for Ti", "note": "The lattice lengths are the unstrained crystal's, and the bare levels the strained film's.", "hse06_gap_eV": 3.37, "r2scan_rvv10_gap_without_spin_orbit_coupling_eV": 2.21, "spin_orbit_coupling_included": false, "bare_ionisation_energy_eV": 8.31, "bare_electron_affinity_eV": 4.93}, "fit": "3 cells of TiO₂(100) on 2 of CaTe(100), with [010] along [011], in 40.4 Å² and 96 atoms; the film is strained by +1.4% and −2.0% in the plane and +0.6% along its normal", "values": {"valence_offset_eV": -2.95, "conduction_offset_eV": -1.59, "work_of_separation_J_per_m2": 0.8, "shortest_distance_across_A": 2.29, "interface_dipole_eV": 0.7, "alignment": "staggered (type II), with the lower conduction edge in TiO₂ and the higher valence edge in CaTe"}, "standard_errors": {"valence_offset_eV": 0.2, "conduction_offset_eV": 0.2, "interface_dipole_eV": 0.2}, "definitions": {"valence_offset_eV": "The film's valence edge less the substrate's.", "conduction_offset_eV": "The film's conduction edge less the substrate's.", "work_of_separation_J_per_m2": "The energy to part the interface into two relaxed slabs, with the film still strained.", "shortest_distance_across_A": "The shortest distance between an atom of the substrate and one of the film.", "interface_dipole_eV": "How far joining raises the film's levels against the substrate's, from where a common vacuum level puts them.", "standard_errors": "Rough allowances for tied endings, a field in a slab, charge in r²SCAN's bands or a semimetal's gap on the k-mesh. They aren't statistical, and leave out the method's own error."}, "search": ["the learned potential PET-MAD, with D3's dispersion, relaxed 32 placings, and has a work of separation of 1.05 J/m² for this one", "CaTe ends, before relaxing and in one cell of its face, in CaTe, CaTe at 3.2 Å", "TiO₂ ends, before relaxing and in one cell of its face, in O, Ti at 0.9 Å, O at 1.8 Å, O at 2.3 Å"], "other_endings": [], "bonding": "shortest distance across 2.29 Å (O–Ca, the film's atom first); contacts within 1.17 times their covalent radii and 0.7 Å of both atoms' shortest: O–Ca 7.4 per nm² at 2.29–2.45 Å, Ti–Te 4.9 per nm² at 3.22 Å", "structure": {"cell_A": [[4.497, 0.0, 0.0], [0.0, 8.994, 0.0], [0.0, 0.0, 50.4]], "symbols": "Ca Te Ca Te Ca Te Ca Te Ca Te Ca Te Ca Te Ca Te Ca Te Ca Te Ca Te Ca Te O Ti O O Ti O O Ti O O Ti O O Ti O O Ti O O Ti O O Ti O O Ti O O Ti O O Ti O O Ti O O Ti O O Ti O O Ti O O Ti O O Ti O O Ti O O Ti O O Ti O O Ti O O Ti O O Ti O O Ti O", "substrate_atoms": 24, "positions_from_the_learned_potential_A": [[2.25, 2.25, 7.31], [0.0, 8.99, 7.14], [0.01, 0.0, 10.35], [2.25, 2.25, 10.4], [2.25, 2.25, 13.55], [0.0, 0.0, 13.55], [0.0, 0.0, 16.73], [2.25, 2.25, 16.73], [2.25, 2.24, 19.97], [4.49, 0.0, 19.92], [4.48, 0.0, 23.34], [2.28, 2.3, 23.07], [2.25, 6.74, 7.31], [0.0, 4.5, 7.14], [0.01, 4.5, 10.35], [2.25, 6.75, 10.4], [2.25, 6.75, 13.55], [0.0, 4.5, 13.55], [0.0, 4.5, 16.73], [2.25, 6.75, 16.73], [2.25, 6.76, 19.97], [0.0, 4.5, 19.82], [0.01, 4.5, 22.97], [2.28, 6.7, 23.07], [2.59, 3.01, 43.26], [3.1, 4.51, 42.31], [4.3, 3.02, 41.52], [1.95, 4.51, 40.91], [0.91, 3.01, 40.05], [0.1, 4.51, 39.16], [2.36, 3.01, 38.63], [3.19, 4.51, 37.73], [4.07, 3.02, 36.83], [1.83, 4.51, 36.32], [0.94, 3.01, 35.42], [0.06, 4.51, 34.52], [2.31, 3.01, 34.02], [3.19, 4.51, 33.11], [4.07, 3.02, 32.21], [1.83, 4.51, 31.71], [0.94, 3.01, 30.81], [0.11, 4.51, 29.88], [2.35, 3.03, 29.33], [3.21, 4.51, 28.39], [4.23, 3.0, 27.58], [2.06, 4.51, 26.93], [0.89, 2.95, 26.14], [0.28, 4.51, 25.24], [2.59, 6.01, 43.26], [3.1, 7.5, 42.31], [4.3, 6.01, 41.52], [1.95, 7.51, 40.91], [0.91, 6.01, 40.05], [0.1, 7.51, 39.16], [2.36, 6.01, 38.63], [3.19, 7.51, 37.73], [4.07, 6.01, 36.83], [1.83, 7.51, 36.32], [0.94, 6.01, 35.42], [0.06, 7.5, 34.52], [2.31, 6.0, 34.02], [3.19, 7.51, 33.11], [4.07, 6.01, 32.21], [1.83, 7.51, 31.71], [0.94, 6.01, 30.81], [0.09, 7.5, 29.9], [2.35, 5.99, 29.33], [3.17, 7.48, 28.55], [4.23, 6.02, 27.58], [2.07, 7.47, 26.99], [0.89, 6.06, 26.15], [0.26, 7.64, 25.34], [2.59, 0.01, 43.26], [3.1, 1.51, 42.31], [4.3, 0.02, 41.52], [1.95, 1.51, 40.91], [0.91, 0.02, 40.05], [0.1, 1.52, 39.16], [2.36, 0.02, 38.63], [3.19, 1.51, 37.73], [4.07, 0.02, 36.83], [1.83, 1.52, 36.32], [0.94, 0.01, 35.42], [0.06, 1.51, 34.52], [2.31, 0.01, 34.02], [3.19, 1.51, 33.11], [4.07, 0.02, 32.21], [1.83, 1.52, 31.71], [0.94, 0.01, 30.81], [0.09, 1.52, 29.9], [2.3, 0.01, 29.33], [3.17, 1.55, 28.55], [4.2, 0.01, 27.73], [2.07, 1.55, 26.98], [0.94, 0.01, 26.46], [0.25, 1.38, 25.34]], "relaxed_positions_A": [[2.25, 2.25, 7.31], [0.0, 8.99, 7.14], [0.01, 0.0, 10.35], [2.25, 2.25, 10.4], [2.25, 2.25, 13.55], [0.0, 0.0, 13.55], [0.0, 0.0, 16.73], [2.25, 2.25, 16.73], [2.22, 2.24, 19.94], [4.47, 0.0, 20.0], [4.45, 0.01, 23.31], [2.26, 2.33, 23.16], [2.25, 6.74, 7.31], [0.0, 4.5, 7.14], [0.01, 4.5, 10.35], [2.25, 6.75, 10.4], [2.25, 6.75, 13.55], [0.0, 4.5, 13.55], [0.0, 4.5, 16.73], [2.25, 6.75, 16.73], [2.22, 6.76, 19.94], [-0.02, 4.5, 19.84], [-0.01, 4.5, 22.92], [2.26, 6.67, 23.16], [2.64, 3.01, 43.18], [3.15, 4.5, 42.23], [4.35, 3.01, 41.44], [1.99, 4.51, 40.83], [0.96, 3.01, 39.97], [0.15, 4.51, 39.08], [2.4, 3.01, 38.55], [3.24, 4.5, 37.65], [4.12, 3.01, 36.75], [1.87, 4.51, 36.24], [0.99, 3.01, 35.34], [0.11, 4.5, 34.44], [2.36, 3.0, 33.94], [3.24, 4.5, 33.03], [4.12, 3.01, 32.13], [1.87, 4.51, 31.63], [0.99, 3.01, 30.73], [0.14, 4.51, 29.84], [2.38, 3.03, 29.27], [3.26, 4.51, 28.27], [4.26, 3.0, 27.53], [2.07, 4.51, 26.86], [0.93, 2.95, 26.02], [0.25, 4.51, 25.2], [2.64, 6.0, 43.18], [3.15, 7.5, 42.23], [4.35, 6.01, 41.44], [1.99, 7.51, 40.83], [0.96, 6.01, 39.97], [0.15, 7.51, 39.08], [2.4, 6.01, 38.55], [3.24, 7.5, 37.65], [4.12, 6.01, 36.75], [1.87, 7.51, 36.24], [0.99, 6.0, 35.34], [0.11, 7.5, 34.44], [2.36, 6.0, 33.94], [3.24, 7.5, 33.03], [4.12, 6.01, 32.13], [1.87, 7.51, 31.63], [0.99, 6.0, 30.73], [0.11, 7.5, 29.86], [2.38, 5.99, 29.27], [3.21, 7.46, 28.47], [4.26, 6.02, 27.53], [2.09, 7.47, 26.93], [0.93, 6.07, 26.02], [0.22, 7.65, 25.33], [2.64, 0.01, 43.18], [3.15, 1.5, 42.23], [4.35, 0.01, 41.44], [1.99, 1.51, 40.83], [0.96, 0.01, 39.97], [0.15, 1.51, 39.08], [2.4, 0.01, 38.55], [3.24, 1.51, 37.65], [4.12, 0.01, 36.75], [1.87, 1.51, 36.24], [0.99, 0.01, 35.34], [0.11, 1.5, 34.44], [2.36, 0.0, 33.94], [3.24, 1.51, 33.03], [4.12, 0.01, 32.13], [1.87, 1.51, 31.63], [0.99, 0.01, 30.73], [0.11, 1.52, 29.86], [2.32, 0.01, 29.27], [3.21, 1.56, 28.47], [4.24, 0.01, 27.71], [2.09, 1.54, 26.93], [0.96, 0.01, 26.4], [0.22, 1.37, 25.33]], "largest_force_eV_per_A": 0.018}, "notes_on_the_results": {"warnings": ["In r²SCAN's narrower gaps the two crystals' bands overlap, so charge that passes between them may make the offsets too small."]}, "run_times": ["structure search with the learned potential PET-MAD and D3 (96 atoms): 162 s on 16 vCPUs (AMD EPYC).", "r²SCAN+rVV10 potentials and edges of a bulk crystal in our DFT code, 2 runs (2 to 6 atoms): 4 s each on 16 vCPUs (AMD EPYC).", "HSE06 band edges of a bulk crystal in our DFT code, 2 runs (2 to 6 atoms): 4 to 6 s each on 16 vCPUs (AMD EPYC).", "r²SCAN+rVV10 relaxation of a slab in our DFT code, 3 runs (24 to 96 atoms): 26 to 441 s each on 16 vCPUs (AMD EPYC).", "r²SCAN+rVV10 single point of a slab in our DFT code, 3 runs (24 to 96 atoms): 36 to 143 s each on 16 vCPUs (AMD EPYC)."]}